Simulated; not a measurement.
{"material": "Cm ScAl₃N₄(010) [wurtzite (11-20)] on Pbca HfO₂(011)", "family": "junctions of semiconductors and insulators", "design": {"substrate": "HfO2 Pbca", "film": "ScAl3N4", "fit": 1}, "method": "One abrupt interface between two stoichiometric slabs in vacuum, at 0 K, with the film strained to the substrate. Indices are on the axes of each space group's standard setting. Each crystal was relaxed beforehand in r²SCAN+rVV10 in VASP. The learned potential PET-MAD ranked its faces and endings, and with D3 chose the arrangement, and but for magnetic metals and some other magnets set the film's thinning and inner displacements and each slab's far face, which DFT holds as they are. r²SCAN+rVV10 in our DFT code (PAW, 480 eV, dipole correction) relaxed up to 6 Å on each side of the interface, and the same atoms of each slab alone, for up to three pairs of endings. The values are those of the pair with the highest work of separation less the cost of its two cuts, which is the potential's less what the bare slabs gain in DFT. Band edges are those of the unstrained bulk crystals in HSE06, plus any spin–orbit shift from r²SCAN in VASP, lined up by the atoms' potentials in each slab's middle, and followed to the interface along any field there.", "check_against_measurements": {"summary": "The valence offsets were compared with published measurements on 103 pairs, whatever face was measured, and the conduction offsets on 40, many of them derived from measured gaps. They were 0.91 and 0.93 eV off (root mean square). Half of the valence offsets were within 0.38 eV, but 19 missed by over 1 eV, and the worst by 3.9 eV. Sorted afterwards, those with a face that is said to be made neutral by a partly filled plane, or with a warning of a field, did no better than predicting no change, and those with a gap of over 6 eV were about 1.2 eV off. The work and the dipole are unchecked. About a fifth of the library was added after this comparison: most of its magnets, ordered alloys and semimetals, every crystal of over 24 atoms, and those with Pr, Nd or a noble gas.", "properties": {"valence offset": {"bar": "missed, with a mean error in a change of 0.92 eV, against a bar of 0.35 and 1.76 for predicting no change", "least_change_taken_as_resolved": "0.95 eV"}, "conduction offset": {"bar": "missed, with a mean error in a change of 0.70 eV, against a bar of 0.35 and 1.42 for predicting no change", "least_change_taken_as_resolved": "0.95 eV"}}}, "known_limit": "Our DFT code often warns that a k-mesh, which is shifted off Γ, lacks the crystal's symmetry. For 107 bulk crystals with that warning, the HSE06 gaps were within 0.1 eV of VASP's. Its effect on the slabs is untested.", "warnings": ["ScAl₃N₄ is a small ordered cell, which stands for a crystal whose mixed atoms are usually disordered. Its gap and band edges may differ from a random one's by a few tenths of an eV.", "Nothing tests how far the two crystals would react in time, or whether this interface could be grown. Other faces, endings or oxygen contents can give very different values."], "caution": "Some of these results are doubtful; see the notes after them.", "substrate": {"formula": "HfO2", "space_group": "Pbca", "lattice_lengths_A": [5.037, 9.968, 5.214], "face": "(011)", "cells_in_the_ending": 1, "outer_planes_before_relaxing": "HfO, HfO₂ at 0.4 Å, O₃ at 0.8 Å, HfO at 1.2 Å", "on_the_relaxed_bare_face": "each element's outermost atom lies at a depth of 0.0 Å for O and 0.7 Å for Hf", "hse06_gap_eV": 6.01, "r2scan_rvv10_gap_without_spin_orbit_coupling_eV": 4.88, "spin_orbit_coupling_included": true, "bare_ionisation_energy_eV": 7.66, "bare_electron_affinity_eV": 1.66}, "film": {"formula": "ScAl3N4", "space_group": "Cm", "lattice_lengths_A": [11.554, 3.202, 5.592], "face": "(010)", "cells_in_the_ending": 1, "outer_planes_before_relaxing": "ScAl₃N₄, ScAl₃N₄ at 1.6 Å", "on_the_relaxed_bare_face": "each element's outermost atom lies at a depth of 0.0 Å for Sc, 0.1 Å for N and 0.4 Å for Al", "note": "The lattice lengths are the unstrained crystal's, and the bare levels the strained film's.", "hse06_gap_eV": 5.04, "r2scan_rvv10_gap_without_spin_orbit_coupling_eV": 4.23, "spin_orbit_coupling_included": false, "bare_ionisation_energy_eV": 6.03, "bare_electron_affinity_eV": 0.99}, "fit": "2 cells of ScAl₃N₄(010) on 2 of HfO₂(011), with [101] along [100], in 113.3 Å² and 384 atoms; the film is strained by +0.6% and −0.4% in the plane and +0.1% along its normal", "values": {"valence_offset_eV": 1.54, "conduction_offset_eV": 0.57, "work_of_separation_J_per_m2": 2.1, "shortest_distance_across_A": 1.81, "interface_dipole_eV": -0.09, "alignment": "staggered (type II), with the lower conduction edge in HfO₂ and the higher valence edge in ScAl₃N₄"}, "standard_errors": {}, "definitions": {"valence_offset_eV": "The film's valence edge less the substrate's.", "conduction_offset_eV": "The film's conduction edge less the substrate's.", "work_of_separation_J_per_m2": "The energy to part the interface into two relaxed slabs, with the film still strained.", "shortest_distance_across_A": "The shortest distance between an atom of the substrate and one of the film.", "interface_dipole_eV": "How far joining raises the film's levels against the substrate's, from where a common vacuum level puts them."}, "search": ["the learned potential PET-MAD, with D3's dispersion, relaxed 32 placings, and has a work of separation of 2.15 J/m² for this one", "HfO₂ ends, before relaxing and in one cell of its face, in HfO, HfO₂ at 0.4 Å, O₃ at 0.8 Å, HfO at 1.2 Å", "ScAl₃N₄ ends, before relaxing and in one cell of its face, in ScAl₃N₄, ScAl₃N₄ at 1.6 Å", "ScAl₃N₄'s indices are on its ordered cell's axes, and its (010) is the (11-20) face of its parent wurtzite"], "other_endings": [], "bonding": "shortest distance across 1.81 Å (Al–O, the film's atom first); contacts within 1.17 times their covalent radii and 0.7 Å of both atoms' shortest: Al–O 5.3 per nm² at 1.81–1.89 Å, Sc–O 2.6 per nm² at 2.04–2.67 Å, N–Hf 5.3 per nm² at 2.18–2.65 Å", "structure": {"cell_A": [[10.074, 0.0, 0.0], [0.0, 11.249, 0.0], [0.0, 0.0, 50.4]], "symbols": "Hf O Hf O O O O O O Hf O Hf Hf O Hf O O O O O O Hf O Hf Hf O Hf O O O O O O Hf O Hf Hf O Hf O O O O O O Hf O Hf Hf O Hf O O O O O O Hf O Hf Hf O Hf O O O O O O Hf O Hf Hf O Hf O O O O O O Hf O Hf Hf O Hf O O O O O O Hf O Hf Hf O Hf O O O O O O Hf O Hf Hf O Hf O O O O O O Hf O Hf Hf O Hf O O O O O O Hf O Hf Hf O Hf O O O O O O Hf O Hf Hf O Hf O O O O O O Hf O Hf Hf O Hf O O O O O O Hf O Hf Hf O Hf O O O O O O Hf O Hf Hf O Hf O O O O O O Hf O Hf Sc Al Al Al N N N N Sc Al Al Al N N N N Sc Al Al Al N N N N Sc Al Al Al N N N N Sc Al Al Al N N N N Sc Al Al Al N N N N Sc Al Al Al N N N N Sc Al Al Al N N N N Sc Al Al Al N N N N Sc Al Al Al N N N N Sc Al Al Al N N N N Sc Al Al Al N N N N Sc Al Al Al N N N N Sc Al Al Al N N N N Sc Al Al Al N N N N Sc Al Al Al N N N N Sc Al Al Al N N N N Sc Al Al Al N N N N Sc Al Al Al N N N N Sc Al Al Al N N N N Sc Al Al Al N N N N Sc Al Al Al N N N N Sc Al Al Al N N N N Sc Al Al Al N N N N", "substrate_atoms": 192, "positions_from_the_learned_potential_A": [[4.28, 10.66, 7.44], [0.53, 0.67, 6.65], [1.38, 4.96, 7.35], [2.39, 6.56, 6.79], [2.56, 3.29, 7.43], [5.13, 3.3, 7.55], [2.68, 9.3, 7.72], [5.16, 8.84, 7.58], [4.64, 5.66, 7.99], [3.68, 7.47, 8.03], [3.07, 0.69, 8.36], [1.3, 1.78, 8.13], [3.85, 3.84, 9.03], [2.06, 5.07, 9.18], [1.35, 9.25, 9.33], [0.37, 11.08, 9.13], [0.03, 7.66, 9.79], [2.56, 7.58, 9.81], [0.06, 2.3, 9.89], [2.56, 2.43, 10.07], [3.1, 10.03, 10.32], [3.75, 0.72, 10.38], [4.47, 5.0, 10.66], [1.21, 6.14, 10.72], [3.83, 8.39, 11.41], [0.64, 9.46, 11.4], [1.23, 2.57, 11.73], [1.88, 4.49, 11.84], [2.51, 0.84, 12.04], [5.02, 0.79, 12.15], [2.51, 6.88, 12.26], [5.02, 6.82, 12.37], [4.37, 3.17, 12.59], [3.75, 5.11, 12.66], [3.18, 9.52, 12.97], [1.29, 10.56, 12.99], [3.75, 1.52, 13.73], [1.86, 2.56, 13.75], [1.29, 6.97, 14.05], [0.66, 8.91, 14.13], [0.01, 5.26, 14.35], [2.53, 5.2, 14.46], [0.01, 0.05, 14.57], [2.53, 11.24, 14.68], [3.18, 7.59, 14.9], [3.81, 9.52, 14.97], [4.37, 2.69, 15.28], [1.23, 3.73, 15.3], [3.81, 5.94, 16.04], [0.66, 6.98, 16.06], [1.23, 0.14, 16.36], [1.86, 2.08, 16.44], [2.51, 9.67, 16.66], [5.02, 9.62, 16.77], [2.51, 4.47, 16.88], [5.02, 4.41, 16.99], [4.37, 0.75, 17.21], [3.75, 2.69, 17.28], [3.18, 7.11, 17.59], [1.29, 8.15, 17.61], [3.75, 10.35, 18.35], [1.86, 0.14, 18.37], [1.29, 4.56, 18.67], [0.66, 6.49, 18.75], [0.01, 2.84, 18.97], [2.53, 2.78, 19.08], [0.01, 8.88, 19.19], [2.54, 8.83, 19.27], [3.17, 5.17, 19.55], [3.83, 7.08, 19.55], [4.38, 0.26, 19.95], [1.25, 1.33, 19.97], [3.82, 3.47, 20.69], [0.66, 4.56, 20.68], [1.27, 8.96, 20.92], [1.85, 10.91, 21.06], [2.56, 7.27, 21.22], [5.09, 7.22, 21.25], [2.44, 2.07, 21.65], [4.98, 2.01, 21.65], [4.44, 9.61, 21.9], [3.67, 0.34, 22.0], [3.35, 4.64, 22.24], [1.43, 5.74, 22.14], [3.8, 7.89, 22.86], [1.9, 8.94, 22.92], [1.08, 2.17, 23.58], [0.99, 4.21, 23.44], [9.88, 0.53, 23.55], [2.24, 0.34, 23.85], [0.17, 6.54, 23.6], [2.67, 6.37, 23.78], [4.23, 2.87, 24.53], [4.18, 4.9, 24.15], [4.19, 8.91, 24.59], [0.73, 10.03, 24.04], [9.32, 10.66, 7.44], [5.57, 0.67, 6.65], [6.42, 4.96, 7.35], [7.42, 6.56, 6.79], [7.6, 3.29, 7.43], [0.1, 3.3, 7.55], [7.72, 9.3, 7.72], [0.12, 8.84, 7.58], [9.68, 5.66, 7.99], [8.72, 7.47, 8.03], [8.11, 0.69, 8.36], [6.33, 1.78, 8.13], [8.89, 3.84, 9.03], [7.1, 5.07, 9.18], [6.39, 9.25, 9.33], [5.41, 11.08, 9.13], [5.06, 7.66, 9.79], [7.6, 7.58, 9.81], [5.1, 2.3, 9.89], [7.6, 2.43, 10.07], [8.13, 10.03, 10.32], [8.79, 0.72, 10.38], [9.51, 5.0, 10.66], [6.25, 6.14, 10.72], [8.87, 8.39, 11.41], [5.68, 9.46, 11.4], [6.27, 2.57, 11.73], [6.92, 4.49, 11.84], [7.54, 0.84, 12.04], [10.06, 0.79, 12.15], [7.54, 6.88, 12.26], [10.06, 6.82, 12.37], [9.41, 3.17, 12.59], [8.79, 5.11, 12.66], [8.22, 9.52, 12.97], [6.33, 10.56, 12.99], [8.79, 1.52, 13.73], [6.89, 2.56, 13.75], [6.33, 6.97, 14.05], [5.7, 8.91, 14.13], [5.05, 5.26, 14.35], [7.57, 5.2, 14.46], [5.05, 0.05, 14.57], [7.57, 11.24, 14.68], [8.22, 7.59, 14.9], [8.84, 9.52, 14.97], [9.41, 2.69, 15.28], [6.27, 3.73, 15.3], [8.84, 5.94, 16.04], [5.7, 6.98, 16.06], [6.27, 0.14, 16.36], [6.89, 2.08, 16.44], [7.54, 9.67, 16.66], [10.06, 9.62, 16.77], [7.54, 4.47, 16.88], [10.06, 4.41, 16.99], [9.41, 0.75, 17.21], [8.79, 2.69, 17.28], [8.22, 7.11, 17.59], [6.33, 8.15, 17.61], [8.79, 10.35, 18.35], [6.89, 0.14, 18.37], [6.33, 4.56, 18.67], [5.7, 6.49, 18.75], [5.05, 2.84, 18.97], [7.57, 2.78, 19.08], [5.05, 8.88, 19.19], [7.58, 8.82, 19.3], [8.2, 5.18, 19.56], [8.86, 7.09, 19.56], [9.44, 0.23, 19.97], [6.23, 1.32, 19.98], [8.84, 3.51, 20.68], [5.74, 4.53, 20.69], [6.25, 8.98, 20.93], [6.95, 10.91, 21.08], [7.6, 7.27, 21.28], [0.02, 7.27, 21.3], [7.5, 2.06, 21.71], [10.04, 2.07, 21.62], [9.6, 9.65, 22.19], [8.75, 0.38, 21.89], [8.41, 4.71, 22.27], [6.45, 5.71, 22.17], [8.79, 7.84, 22.92], [6.92, 8.94, 22.93], [6.1, 2.07, 23.65], [6.02, 4.15, 23.42], [4.98, 0.34, 23.52], [7.28, 0.25, 24.31], [5.19, 6.53, 23.54], [7.64, 6.35, 24.02], [9.3, 2.94, 24.61], [9.19, 4.9, 24.17], [9.21, 8.89, 24.66], [5.98, 9.91, 24.34], [7.19, 8.95, 43.75], [4.93, 10.72, 43.17], [2.36, 9.24, 43.3], [9.86, 10.64, 43.27], [6.69, 10.87, 43.46], [4.16, 9.08, 43.39], [1.53, 10.78, 43.67], [9.13, 9.01, 43.39], [2.17, 6.24, 42.08], [9.8, 8.09, 41.94], [7.31, 6.19, 41.98], [4.77, 8.05, 41.94], [1.64, 8.22, 41.94], [9.27, 6.21, 41.93], [6.63, 7.94, 42.06], [4.25, 6.22, 41.88], [7.24, 9.0, 40.4], [4.83, 10.92, 40.29], [2.27, 9.07, 40.34], [9.8, 10.87, 40.31], [6.74, 11.02, 40.34], [4.24, 9.05, 40.33], [1.6, 10.81, 40.4], [9.32, 9.01, 40.31], [2.22, 6.21, 38.75], [9.88, 8.12, 38.75], [7.31, 6.26, 38.75], [4.76, 8.08, 38.75], [1.72, 8.21, 38.75], [9.27, 6.25, 38.75], [6.62, 7.98, 38.75], [4.3, 6.21, 38.75], [7.26, 9.02, 37.15], [4.84, 10.94, 37.15], [2.27, 9.07, 37.15], [9.8, 10.89, 37.15], [6.75, 11.02, 37.15], [4.24, 9.06, 37.15], [1.59, 10.79, 37.15], [9.34, 9.02, 37.15], [2.22, 6.21, 35.55], [9.88, 8.12, 35.55], [7.31, 6.26, 35.55], [4.76, 8.08, 35.55], [1.72, 8.21, 35.55], [9.27, 6.25, 35.55], [6.62, 7.98, 35.55], [4.3, 6.21, 35.55], [7.26, 9.02, 33.95], [4.84, 10.94, 33.95], [2.27, 9.07, 33.95], [9.8, 10.89, 33.95], [6.75, 11.02, 33.95], [4.24, 9.06, 33.95], [1.59, 10.79, 33.95], [9.34, 9.02, 33.95], [2.22, 6.21, 32.34], [9.88, 8.12, 32.34], [7.31, 6.26, 32.34], [4.76, 8.08, 32.34], [1.72, 8.21, 32.35], [9.27, 6.25, 32.34], [6.62, 7.98, 32.35], [4.3, 6.21, 32.34], [7.25, 9.03, 30.73], [4.85, 10.93, 30.79], [2.27, 9.05, 30.74], [9.81, 10.89, 30.79], [6.75, 11.04, 30.75], [4.24, 9.05, 30.77], [1.6, 10.79, 30.74], [9.33, 9.03, 30.79], [2.2, 6.17, 29.04], [9.86, 8.1, 29.23], [7.28, 6.26, 29.09], [4.74, 8.05, 29.19], [1.68, 8.17, 29.17], [9.24, 6.23, 29.18], [6.6, 7.99, 29.13], [4.28, 6.19, 29.16], [7.22, 9.08, 27.53], [4.84, 10.88, 27.71], [2.23, 9.08, 27.57], [9.84, 10.88, 27.7], [6.75, 11.05, 27.57], [4.18, 9.01, 27.63], [1.63, 10.81, 27.56], [9.28, 9.03, 27.71], [1.91, 6.43, 25.67], [9.78, 8.1, 26.18], [7.31, 6.59, 25.86], [4.63, 7.96, 26.08], [1.52, 8.41, 25.95], [9.21, 6.25, 26.1], [6.48, 8.28, 25.81], [4.05, 6.14, 26.02], [7.19, 3.32, 43.75], [4.93, 5.09, 43.17], [2.36, 3.62, 43.3], [9.86, 5.01, 43.27], [6.69, 5.25, 43.46], [4.16, 3.46, 43.39], [1.53, 5.16, 43.67], [9.13, 3.38, 43.39], [2.17, 0.61, 42.08], [9.8, 2.47, 41.94], [7.31, 0.57, 41.98], [4.77, 2.42, 41.94], [1.64, 2.6, 41.94], [9.27, 0.59, 41.93], [6.63, 2.32, 42.06], [4.25, 0.59, 41.88], [7.24, 3.38, 40.4], [4.83, 5.3, 40.29], [2.27, 3.44, 40.34], [9.8, 5.25, 40.31], [6.74, 5.39, 40.34], [4.24, 3.42, 40.33], [1.6, 5.19, 40.4], [9.32, 3.39, 40.31], [2.22, 0.59, 38.75], [9.88, 2.5, 38.75], [7.31, 0.63, 38.75], [4.76, 2.45, 38.75], [1.72, 2.59, 38.75], [9.27, 0.63, 38.75], [6.62, 2.36, 38.75], [4.3, 0.59, 38.75], [7.26, 3.4, 37.15], [4.84, 5.31, 37.15], [2.27, 3.44, 37.15], [9.8, 5.27, 37.15], [6.75, 5.4, 37.15], [4.24, 3.44, 37.15], [1.59, 5.17, 37.15], [9.34, 3.4, 37.15], [2.22, 0.59, 35.55], [9.88, 2.5, 35.55], [7.31, 0.63, 35.55], [4.76, 2.45, 35.55], [1.72, 2.59, 35.55], [9.27, 0.63, 35.55], [6.62, 2.36, 35.55], [4.3, 0.59, 35.55], [7.26, 3.4, 33.95], [4.84, 5.31, 33.95], [2.27, 3.44, 33.95], [9.8, 5.27, 33.95], [6.75, 5.4, 33.95], [4.24, 3.44, 33.95], [1.59, 5.17, 33.95], [9.34, 3.4, 33.95], [2.22, 0.59, 32.34], [9.88, 2.5, 32.34], [7.31, 0.63, 32.34], [4.76, 2.45, 32.34], [1.72, 2.59, 32.35], [9.27, 0.63, 32.34], [6.62, 2.36, 32.35], [4.3, 0.59, 32.34], [7.25, 3.4, 30.71], [4.83, 5.3, 30.75], [2.27, 3.45, 30.72], [9.8, 5.27, 30.76], [6.74, 5.4, 30.72], [4.24, 3.43, 30.75], [1.6, 5.18, 30.71], [9.33, 3.41, 30.78], [2.23, 0.63, 29.15], [9.86, 2.51, 29.19], [7.33, 0.66, 29.16], [4.76, 2.46, 29.16], [1.69, 2.63, 29.09], [9.28, 0.64, 29.26], [6.64, 2.41, 29.04], [4.3, 0.6, 29.26], [7.2, 3.48, 27.36], [4.75, 5.31, 27.53], [2.23, 3.44, 27.41], [9.77, 5.26, 27.6], [6.66, 5.53, 27.37], [4.21, 3.44, 27.57], [1.55, 5.18, 27.34], [9.27, 3.43, 27.62], [2.45, 0.54, 25.91], [9.87, 2.32, 26.21], [7.51, 0.74, 26.05], [4.76, 2.3, 26.16], [1.63, 2.45, 25.85], [9.29, 0.62, 26.31], [6.6, 2.37, 25.74], [4.35, 0.55, 26.26]], "relaxed_positions_A": [[4.28, 10.66, 7.44], [0.53, 0.67, 6.65], [1.38, 4.96, 7.35], [2.39, 6.56, 6.79], [2.56, 3.29, 7.43], [5.13, 3.3, 7.55], [2.68, 9.3, 7.72], [5.16, 8.84, 7.58], [4.64, 5.66, 7.99], [3.68, 7.47, 8.03], [3.07, 0.69, 8.36], [1.3, 1.78, 8.13], [3.85, 3.84, 9.03], [2.06, 5.07, 9.18], [1.35, 9.25, 9.33], [0.37, 11.08, 9.13], [0.03, 7.66, 9.79], [2.56, 7.58, 9.81], [0.06, 2.3, 9.89], [2.56, 2.43, 10.07], [3.1, 10.03, 10.32], [3.75, 0.72, 10.38], [4.47, 5.0, 10.66], [1.21, 6.14, 10.72], [3.83, 8.39, 11.41], [0.64, 9.46, 11.4], [1.23, 2.57, 11.73], [1.88, 4.49, 11.84], [2.51, 0.84, 12.04], [5.02, 0.79, 12.15], [2.51, 6.88, 12.26], [5.02, 6.82, 12.37], [4.37, 3.17, 12.59], [3.75, 5.11, 12.66], [3.18, 9.52, 12.97], [1.29, 10.56, 12.99], [3.75, 1.52, 13.73], [1.86, 2.56, 13.75], [1.29, 6.97, 14.05], [0.66, 8.91, 14.13], [0.01, 5.26, 14.35], [2.53, 5.2, 14.46], [0.01, 0.05, 14.57], [2.53, 11.24, 14.68], [3.18, 7.59, 14.9], [3.81, 9.52, 14.97], [4.37, 2.69, 15.28], [1.23, 3.73, 15.3], [3.81, 5.94, 16.04], [0.66, 6.98, 16.06], [1.23, 0.14, 16.36], [1.86, 2.08, 16.44], [2.51, 9.67, 16.66], [5.02, 9.62, 16.77], [2.51, 4.47, 16.88], [5.02, 4.41, 16.99], [4.37, 0.75, 17.21], [3.75, 2.69, 17.28], [3.18, 7.11, 17.59], [1.29, 8.15, 17.61], [3.75, 10.35, 18.35], [1.86, 0.14, 18.37], [1.29, 4.56, 18.67], [0.66, 6.49, 18.75], [0.01, 2.84, 18.97], [2.53, 2.78, 19.08], [0.01, 8.88, 19.19], [2.54, 8.83, 19.27], [3.17, 5.16, 19.54], [3.83, 7.08, 19.56], [4.37, 0.26, 19.94], [1.25, 1.34, 19.98], [3.81, 3.47, 20.69], [0.68, 4.55, 20.68], [1.27, 8.96, 20.93], [1.84, 10.91, 21.06], [2.56, 7.27, 21.22], [5.09, 7.21, 21.25], [2.44, 2.08, 21.64], [4.97, 2.0, 21.64], [4.4, 9.6, 21.85], [3.67, 0.32, 22.01], [3.35, 4.65, 22.23], [1.43, 5.75, 22.14], [3.8, 7.89, 22.87], [1.9, 8.94, 22.92], [1.1, 2.18, 23.6], [1.0, 4.22, 23.45], [9.9, 0.54, 23.53], [2.26, 0.34, 23.83], [0.18, 6.54, 23.61], [2.68, 6.38, 23.77], [4.24, 2.86, 24.51], [4.19, 4.9, 24.16], [4.22, 8.91, 24.59], [0.71, 10.04, 24.03], [9.32, 10.66, 7.44], [5.57, 0.67, 6.65], [6.42, 4.96, 7.35], [7.42, 6.56, 6.79], [7.6, 3.29, 7.43], [0.1, 3.3, 7.55], [7.72, 9.3, 7.72], [0.12, 8.84, 7.58], [9.68, 5.66, 7.99], [8.72, 7.47, 8.03], [8.11, 0.69, 8.36], [6.33, 1.78, 8.13], [8.89, 3.84, 9.03], [7.1, 5.07, 9.18], [6.39, 9.25, 9.33], [5.41, 11.08, 9.13], [5.06, 7.66, 9.79], [7.6, 7.58, 9.81], [5.1, 2.3, 9.89], [7.6, 2.43, 10.07], [8.13, 10.03, 10.32], [8.79, 0.72, 10.38], [9.51, 5.0, 10.66], [6.25, 6.14, 10.72], [8.87, 8.39, 11.41], [5.68, 9.46, 11.4], [6.27, 2.57, 11.73], [6.92, 4.49, 11.84], [7.54, 0.84, 12.04], [10.06, 0.79, 12.15], [7.54, 6.88, 12.26], [10.06, 6.82, 12.37], [9.41, 3.17, 12.59], [8.79, 5.11, 12.66], [8.22, 9.52, 12.97], [6.33, 10.56, 12.99], [8.79, 1.52, 13.73], [6.89, 2.56, 13.75], [6.33, 6.97, 14.05], [5.7, 8.91, 14.13], [5.05, 5.26, 14.35], [7.57, 5.2, 14.46], [5.05, 0.05, 14.57], [7.57, 11.24, 14.68], [8.22, 7.59, 14.9], [8.84, 9.52, 14.97], [9.41, 2.69, 15.28], [6.27, 3.73, 15.3], [8.84, 5.94, 16.04], [5.7, 6.98, 16.06], [6.27, 0.14, 16.36], [6.89, 2.08, 16.44], [7.54, 9.67, 16.66], [10.06, 9.62, 16.77], [7.54, 4.47, 16.88], [10.06, 4.41, 16.99], [9.41, 0.75, 17.21], [8.79, 2.69, 17.28], [8.22, 7.11, 17.59], [6.33, 8.15, 17.61], [8.79, 10.35, 18.35], [6.89, 0.14, 18.37], [6.33, 4.56, 18.67], [5.7, 6.49, 18.75], [5.05, 2.84, 18.97], [7.57, 2.78, 19.08], [5.05, 8.88, 19.19], [7.58, 8.83, 19.29], [8.2, 5.18, 19.55], [8.86, 7.1, 19.57], [9.43, 0.23, 19.97], [6.23, 1.32, 19.98], [8.84, 3.51, 20.69], [5.74, 4.52, 20.68], [6.24, 8.98, 20.94], [6.94, 10.91, 21.08], [7.6, 7.28, 21.28], [0.02, 7.26, 21.3], [7.49, 2.07, 21.69], [10.03, 2.07, 21.61], [9.59, 9.65, 22.19], [8.74, 0.39, 21.9], [8.43, 4.72, 22.27], [6.45, 5.7, 22.16], [8.78, 7.83, 22.93], [6.9, 8.95, 22.94], [6.09, 2.07, 23.62], [6.03, 4.14, 23.4], [4.99, 0.3, 23.5], [7.31, 0.27, 24.26], [5.2, 6.51, 23.53], [7.65, 6.34, 24.02], [9.33, 2.93, 24.6], [9.21, 4.9, 24.19], [9.21, 8.88, 24.66], [6.02, 9.92, 24.38], [7.2, 8.94, 43.76], [4.93, 10.71, 43.18], [2.36, 9.23, 43.31], [9.86, 10.63, 43.27], [6.7, 10.86, 43.47], [4.17, 9.07, 43.4], [1.53, 10.77, 43.68], [9.14, 9.0, 43.4], [2.17, 6.23, 42.09], [9.81, 8.08, 41.95], [7.31, 6.19, 41.99], [4.77, 8.04, 41.94], [1.64, 8.22, 41.95], [9.28, 6.2, 41.93], [6.64, 7.93, 42.07], [4.26, 6.21, 41.89], [7.25, 8.99, 40.41], [4.84, 10.91, 40.3], [2.27, 9.06, 40.34], [9.81, 10.86, 40.31], [6.75, 11.01, 40.34], [4.24, 9.04, 40.34], [1.61, 10.8, 40.41], [9.33, 9.0, 40.32], [2.23, 6.2, 38.76], [9.89, 8.12, 38.76], [7.32, 6.25, 38.76], [4.77, 8.07, 38.76], [1.72, 8.2, 38.76], [9.28, 6.24, 38.76], [6.63, 7.97, 38.76], [4.31, 6.2, 38.76], [7.27, 9.02, 37.16], [4.85, 10.93, 37.16], [2.28, 9.06, 37.16], [9.8, 10.88, 37.16], [6.76, 11.02, 37.16], [4.24, 9.06, 37.16], [1.59, 10.78, 37.16], [9.35, 9.01, 37.16], [2.23, 6.2, 35.55], [9.89, 8.12, 35.55], [7.32, 6.25, 35.55], [4.77, 8.07, 35.55], [1.72, 8.2, 35.56], [9.28, 6.24, 35.55], [6.63, 7.97, 35.55], [4.31, 6.2, 35.55], [7.27, 9.02, 33.95], [4.85, 10.93, 33.95], [2.28, 9.06, 33.95], [9.8, 10.88, 33.95], [6.76, 11.02, 33.95], [4.24, 9.06, 33.95], [1.59, 10.78, 33.95], [9.35, 9.01, 33.95], [2.23, 6.2, 32.35], [9.89, 8.12, 32.35], [7.32, 6.25, 32.35], [4.77, 8.07, 32.35], [1.72, 8.2, 32.35], [9.28, 6.24, 32.35], [6.63, 7.97, 32.35], [4.31, 6.2, 32.35], [7.25, 9.02, 30.74], [4.85, 10.92, 30.79], [2.29, 9.04, 30.75], [9.81, 10.88, 30.79], [6.76, 11.03, 30.74], [4.25, 9.05, 30.77], [1.61, 10.78, 30.75], [9.32, 9.02, 30.79], [2.19, 6.16, 29.04], [9.86, 8.09, 29.23], [7.3, 6.25, 29.1], [4.74, 8.04, 29.19], [1.69, 8.16, 29.17], [9.26, 6.22, 29.18], [6.62, 7.97, 29.13], [4.27, 6.18, 29.16], [7.22, 9.08, 27.54], [4.85, 10.89, 27.7], [2.25, 9.06, 27.58], [9.86, 10.86, 27.69], [6.76, 11.05, 27.53], [4.2, 9.0, 27.63], [1.65, 10.8, 27.56], [9.27, 9.03, 27.71], [1.9, 6.43, 25.65], [9.78, 8.1, 26.19], [7.32, 6.58, 25.87], [4.64, 7.95, 26.08], [1.53, 8.4, 25.95], [9.22, 6.24, 26.09], [6.5, 8.27, 25.8], [4.06, 6.14, 26.01], [7.2, 3.31, 43.76], [4.93, 5.08, 43.18], [2.36, 3.61, 43.31], [9.86, 5.0, 43.27], [6.7, 5.24, 43.47], [4.17, 3.45, 43.4], [1.53, 5.15, 43.68], [9.14, 3.37, 43.4], [2.17, 0.6, 42.09], [9.81, 2.46, 41.95], [7.31, 0.56, 41.99], [4.77, 2.41, 41.94], [1.64, 2.59, 41.95], [9.28, 0.58, 41.93], [6.64, 2.31, 42.07], [4.26, 0.58, 41.89], [7.25, 3.37, 40.41], [4.84, 5.29, 40.3], [2.27, 3.43, 40.34], [9.81, 5.24, 40.31], [6.75, 5.38, 40.34], [4.24, 3.41, 40.34], [1.61, 5.18, 40.41], [9.33, 3.38, 40.32], [2.23, 0.58, 38.76], [9.89, 2.49, 38.76], [7.32, 0.62, 38.76], [4.77, 2.45, 38.76], [1.72, 2.58, 38.76], [9.28, 0.62, 38.76], [6.63, 2.35, 38.76], [4.31, 0.58, 38.76], [7.27, 3.39, 37.16], [4.85, 5.3, 37.16], [2.28, 3.43, 37.16], [9.8, 5.26, 37.16], [6.76, 5.39, 37.16], [4.24, 3.43, 37.16], [1.59, 5.16, 37.16], [9.35, 3.39, 37.16], [2.23, 0.58, 35.55], [9.89, 2.49, 35.55], [7.32, 0.62, 35.55], [4.77, 2.45, 35.55], [1.72, 2.58, 35.56], [9.28, 0.62, 35.55], [6.63, 2.35, 35.55], [4.31, 0.58, 35.55], [7.27, 3.39, 33.95], [4.85, 5.3, 33.95], [2.28, 3.43, 33.95], [9.8, 5.26, 33.95], [6.76, 5.39, 33.95], [4.24, 3.43, 33.95], [1.59, 5.16, 33.95], [9.35, 3.39, 33.95], [2.23, 0.58, 32.35], [9.89, 2.49, 32.35], [7.32, 0.62, 32.35], [4.77, 2.45, 32.35], [1.72, 2.58, 32.35], [9.28, 0.62, 32.35], [6.63, 2.35, 32.35], [4.31, 0.58, 32.35], [7.24, 3.39, 30.71], [4.83, 5.3, 30.75], [2.28, 3.44, 30.72], [9.8, 5.26, 30.77], [6.74, 5.39, 30.72], [4.25, 3.43, 30.75], [1.61, 5.17, 30.71], [9.32, 3.4, 30.78], [2.23, 0.62, 29.15], [9.86, 2.5, 29.19], [7.35, 0.65, 29.15], [4.77, 2.45, 29.16], [1.7, 2.63, 29.09], [9.3, 0.63, 29.25], [6.65, 2.4, 29.03], [4.31, 0.59, 29.25], [7.19, 3.47, 27.36], [4.76, 5.31, 27.54], [2.24, 3.43, 27.41], [9.78, 5.24, 27.59], [6.67, 5.52, 27.37], [4.23, 3.44, 27.56], [1.56, 5.17, 27.33], [9.27, 3.41, 27.6], [2.45, 0.5, 25.9], [9.9, 2.31, 26.21], [7.55, 0.75, 26.02], [4.76, 2.3, 26.15], [1.66, 2.43, 25.83], [9.34, 0.59, 26.27], [6.6, 2.36, 25.72], [4.34, 0.55, 26.25]], "largest_force_eV_per_A": 0.021}, "notes_on_the_results": {"warnings": ["The joined cell has rearranged, moving an atom of O in HfO₂ by 1.2 Å, and another search could end elsewhere."]}, "run_times": ["structure search with the learned potential PET-MAD and D3 (384 atoms): 1,139 s on 16 vCPUs (AMD EPYC).", "r²SCAN+rVV10 potentials and edges of a bulk crystal in our DFT code, 2 runs (8 to 24 atoms): 4 to 12 s each on 16 vCPUs (AMD EPYC, Intel Xeon).", "HSE06 band edges of a bulk crystal in our DFT code (24 atoms): 25 s on 60 vCPUs (AMD EPYC).", "HSE06 band edges of a bulk crystal in our DFT code (8 atoms): 8 s on 16 vCPUs (AMD EPYC).", "r²SCAN+rVV10 relaxation of a slab in our DFT code, 3 runs (192 to 384 atoms): 177 to 1,523 s each on 16 vCPUs (AMD EPYC, Intel Xeon).", "r²SCAN+rVV10 single point of a slab in our DFT code, 3 runs (192 to 384 atoms): 52 to 523 s each on 16 vCPUs (AMD EPYC, Intel Xeon)."]}